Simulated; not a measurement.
{"series": "Selective deposition: each precursor on a layer of benzotriazole on amorphous HfO₂ with 6.7 OH per nm²", "what_changes": "the precursor", "about": "These values are gathered from the members' own records, and the series may have further members that aren't given here. A pair of members is compared in the methods that have both. The methods disagree on it if two put it in opposite orders, each by more than any stated margin, and it's otherwise too close to tell if one is within that margin. Signs are counted likewise. A percentage is null where the mean size is within the margin. Agreement between methods doesn't show that they're right.", "quantities": [{"quantity": "the whole precursor's adsorption energy on the full layer, in eV", "methods_and_checks": ["Plane-wave PAW DFT on slabs in the DFT code. Learned potentials proposed the structures, r²SCAN+rVV10 converged them, and any other method is a single point on those. Energies have no zero-point terms. Each member has the fastest of its searched reactions, by transition-state theory at 250 °C and 10 Pa, so the sort can change along the series. A product can fall back until its by-product leaves, or until a further step uses it up, which is assumed to take a second. An H atom that splits off an arriving molecule on a metal is assumed not to return. The layer is one packing in a small periodic cell, on an ideal slab, and a missing molecule repeats in every cell. A real layer has a range of gaps, and boundaries and dirt, and can spread aside to make room. A co-reactant can also change it, as by hydrolysing a silane's remaining ligands. So these numbers don't say whether a real film grows. No barrier in a layer has been checked against a measurement. Forty cases on layers were searched again, from another seed and with twice the effort. In r²SCAN+rVV10, 76 bound states moved by 0.06 eV on average (5% of the binding), and three were lower by 0.2 to 0.9 eV. 126 reactions' tops moved by 0.15 eV (13% of their mean distance from the gas's level): 12 were lower by 0.2 to 1.3 eV, and 14 higher by 0.2 to 1.0. So the fastest rate at 250 °C moved over a hundredfold on 17 of 75 faces. Both searches share their potentials and their rules for sites, and can miss the same path. These are calculated steps on ideal slabs, and no forecast of whether or where a film grows, even where the methods agree. A rule that we built on such steps called 22 of 50 published cases of selective deposition rightly (44%), where always saying “no selectivity” gets 25."], "members": [{"member": "Hf(NMe₂)₄ [tetrakis(dimethylamido)hafnium]", "r²SCAN+rVV10": -0.86, "rev-vdW-DF2": -0.72, "optB88-vdW": -1.09, "HSE06-D3(BJ)": -0.85, "ωB97M-V": -0.99}, {"member": "HfCl₄ [hafnium tetrachloride]", "r²SCAN+rVV10": -0.74, "rev-vdW-DF2": -0.46, "optB88-vdW": -0.74, "HSE06-D3(BJ)": -0.8, "ωB97M-V": -0.92}]}, {"quantity": "the energy of the fastest reaction's top on the full layer, from the reactants, in eV", "methods_and_checks": ["Plane-wave PAW DFT on slabs in the DFT code. Learned potentials proposed the structures, r²SCAN+rVV10 converged them, and any other method is a single point on those. Energies have no zero-point terms. Each member has the fastest of its searched reactions, by transition-state theory at 250 °C and 10 Pa, so the sort can change along the series. A product can fall back until its by-product leaves, or until a further step uses it up, which is assumed to take a second. An H atom that splits off an arriving molecule on a metal is assumed not to return. The layer is one packing in a small periodic cell, on an ideal slab, and a missing molecule repeats in every cell. A real layer has a range of gaps, and boundaries and dirt, and can spread aside to make room. A co-reactant can also change it, as by hydrolysing a silane's remaining ligands. So these numbers don't say whether a real film grows. No barrier in a layer has been checked against a measurement. Forty cases on layers were searched again, from another seed and with twice the effort. In r²SCAN+rVV10, 76 bound states moved by 0.06 eV on average (5% of the binding), and three were lower by 0.2 to 0.9 eV. 126 reactions' tops moved by 0.15 eV (13% of their mean distance from the gas's level): 12 were lower by 0.2 to 1.3 eV, and 14 higher by 0.2 to 1.0. So the fastest rate at 250 °C moved over a hundredfold on 17 of 75 faces. Both searches share their potentials and their rules for sites, and can miss the same path. These are calculated steps on ideal slabs, and no forecast of whether or where a film grows, even where the methods agree. A rule that we built on such steps called 22 of 50 published cases of selective deposition rightly (44%), where always saying “no selectivity” gets 25."], "members": [{"member": "Hf(NMe₂)₄ [tetrakis(dimethylamido)hafnium]", "note": "[C₆H₄N₃]* + Hf(NMe₂)₄ → NMe₂* + [C₆H₄N₃]Hf(NMe₂)₃*, where the inhibitor's group is in square brackets. Its top is a constrained structure, and no saddle. Its product has no bond to the surface, and may desorb. Somewhere on its path other bonds changed too, or an inhibitor was pushed up.", "r²SCAN+rVV10": 1.51, "rev-vdW-DF2": 1.69, "optB88-vdW": 1.23, "HSE06-D3(BJ)": 1.67, "ωB97M-V": 1.41}, {"member": "HfCl₄ [hafnium tetrachloride]", "note": "[C₆H₄N₃]* + HfCl₄ → Cl* + [C₆H₄N₃]HfCl₃*, where the inhibitor's group is in square brackets. Its product has no bond to the surface, and may desorb. Somewhere on its path other bonds changed too, or an inhibitor was pushed up.", "r²SCAN+rVV10": -0.04, "rev-vdW-DF2": 0.17, "optB88-vdW": -0.12, "HSE06-D3(BJ)": -0.06, "ωB97M-V": -0.24}]}, {"quantity": "the whole precursor's adsorption energy on the layer with one molecule missing, in eV", "methods_and_checks": ["Plane-wave PAW DFT on slabs in the DFT code. Learned potentials proposed the structures, r²SCAN+rVV10 converged them, and any other method is a single point on those. Energies have no zero-point terms. Each member has the fastest of its searched reactions, by transition-state theory at 250 °C and 10 Pa, so the sort can change along the series. A product can fall back until its by-product leaves, or until a further step uses it up, which is assumed to take a second. An H atom that splits off an arriving molecule on a metal is assumed not to return. The layer is one packing in a small periodic cell, on an ideal slab, and a missing molecule repeats in every cell. A real layer has a range of gaps, and boundaries and dirt, and can spread aside to make room. A co-reactant can also change it, as by hydrolysing a silane's remaining ligands. So these numbers don't say whether a real film grows. No barrier in a layer has been checked against a measurement. Forty cases on layers were searched again, from another seed and with twice the effort. In r²SCAN+rVV10, 76 bound states moved by 0.06 eV on average (5% of the binding), and three were lower by 0.2 to 0.9 eV. 126 reactions' tops moved by 0.15 eV (13% of their mean distance from the gas's level): 12 were lower by 0.2 to 1.3 eV, and 14 higher by 0.2 to 1.0. So the fastest rate at 250 °C moved over a hundredfold on 17 of 75 faces. Both searches share their potentials and their rules for sites, and can miss the same path. These are calculated steps on ideal slabs, and no forecast of whether or where a film grows, even where the methods agree. A rule that we built on such steps called 22 of 50 published cases of selective deposition rightly (44%), where always saying “no selectivity” gets 25."], "members": [{"member": "Hf(NMe₂)₄ [tetrakis(dimethylamido)hafnium]", "r²SCAN+rVV10": -0.79, "rev-vdW-DF2": -0.69, "optB88-vdW": -1.05, "HSE06-D3(BJ)": -0.86, "ωB97M-V": -0.91}, {"member": "HfCl₄ [hafnium tetrachloride]", "note": "It binds more strongly beyond a barrier to its entry.", "r²SCAN+rVV10": -1.13, "rev-vdW-DF2": -0.88, "optB88-vdW": -1.17, "HSE06-D3(BJ)": -1.13, "ωB97M-V": -1.3}]}, {"quantity": "the energy of the fastest reaction's top on the layer with one molecule missing, from the reactants, in eV", "methods_and_checks": ["Plane-wave PAW DFT on slabs in the DFT code. Learned potentials proposed the structures, r²SCAN+rVV10 converged them, and any other method is a single point on those. Energies have no zero-point terms. Each member has the fastest of its searched reactions, by transition-state theory at 250 °C and 10 Pa, so the sort can change along the series. A product can fall back until its by-product leaves, or until a further step uses it up, which is assumed to take a second. An H atom that splits off an arriving molecule on a metal is assumed not to return. The layer is one packing in a small periodic cell, on an ideal slab, and a missing molecule repeats in every cell. A real layer has a range of gaps, and boundaries and dirt, and can spread aside to make room. A co-reactant can also change it, as by hydrolysing a silane's remaining ligands. So these numbers don't say whether a real film grows. No barrier in a layer has been checked against a measurement. Forty cases on layers were searched again, from another seed and with twice the effort. In r²SCAN+rVV10, 76 bound states moved by 0.06 eV on average (5% of the binding), and three were lower by 0.2 to 0.9 eV. 126 reactions' tops moved by 0.15 eV (13% of their mean distance from the gas's level): 12 were lower by 0.2 to 1.3 eV, and 14 higher by 0.2 to 1.0. So the fastest rate at 250 °C moved over a hundredfold on 17 of 75 faces. Both searches share their potentials and their rules for sites, and can miss the same path. These are calculated steps on ideal slabs, and no forecast of whether or where a film grows, even where the methods agree. A rule that we built on such steps called 22 of 50 published cases of selective deposition rightly (44%), where always saying “no selectivity” gets 25."], "members": [{"member": "Hf(NMe₂)₄ [tetrakis(dimethylamido)hafnium]", "note": "Hf(NMe₂)₄ → HfC₈H₂₄N₄(H)*, with what it took from the face in brackets. Somewhere on its path other bonds changed too, or an inhibitor was pushed up.", "r²SCAN+rVV10": 0.22, "rev-vdW-DF2": 0.56, "optB88-vdW": 0.0, "HSE06-D3(BJ)": 0.32, "ωB97M-V": -0.08}, {"member": "HfCl₄ [hafnium tetrachloride]", "note": "O–H* + HfCl₄ → O–HfCl₃* + HCl. Somewhere on its path other bonds changed too, or an inhibitor was pushed up.", "r²SCAN+rVV10": -0.08, "rev-vdW-DF2": 0.24, "optB88-vdW": -0.09, "HSE06-D3(BJ)": -0.19, "ωB97M-V": -0.34}]}]}